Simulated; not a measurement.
{"formula": "Sr3Gd4O9", "space_group": "R3", "property": "surface energy and band edges", "of": {"face": "(1 0 -1 4)", "terminations": ["O, with Sr at 0.31 Å beneath it as cut", "Gd, with O at 0.14 Å and O at 0.42 Å beneath it as cut"]}, "method": {"name": "r²SCAN on a slab, with HSE06 for the band edges that are marked so", "program": "dft"}, "notes": ["The cut breaks 10.6 Gd–O (2.27 to 2.59 Å) and 6.0 Sr–O (2.45 to 2.72 Å) bonds per nm², for the two new faces together.", "The slab's two sides differ, so its energy and stress are their means, and any pair of numbers is in the order of the terminations.", "The slab is bare and stoichiometric. A learned potential (PET-OMat, with Tb for Gd) chose its cut and starting positions, from which r²SCAN relaxed it, with its middle held.", "The remaining notes are on the crystal's structure and ground state.", "The gap in r²SCAN is typically 20 to 30% too narrow, by our tests.", "r²SCAN can choose the wrong magnetic order, or give one to a crystal that really has none."], "caution": "Some of these results are doubtful; see the notes after them.", "values": {"mean_surface_energy_J_per_m2": null, "ionisation_energy_eV": null, "electron_affinity_eV": null}, "structure": {"cell": {"a": 6.008, "c": 25.688}, "sites": [["Sr", "3a", 0, 0, 0], ["Sr", "3a", 0, 0, 0.1771], ["Sr", "3a", 0, 0, 0.5693], ["Gd", "3a", 0, 0, 0.3076], ["Gd", "3a", 0, 0, 0.4333], ["Gd", "3a", 0, 0, 0.7433], ["Gd", "3a", 0, 0, 0.8717], ["O", "9b", 0.0201, 0.6239, 0.0361], ["O", "9b", 0.0665, 0.3369, 0.9226], ["O", "9b", 0.0713, 0.732, 0.4825]], "relaxed_in": "r²SCAN", "starting_structure": "a guess, made by putting other elements into a known structure and scaling its cell", "slab": {"atoms": 80, "thickness_A": 20.2, "surface_cell": {"a": 6.01, "b": 11.02, "gamma": 90.0}}}, "ground_state": {"method": "r²SCAN", "program": "dft", "energy_above_hull_meV_per_atom": 75, "magnetic_order": "ferrimagnetic", "kind_of_order_is_decided_in_this_method": false}, "notes_on_the_results": {"notes": ["Those differ slightly, which adds to the error of any difference between the runs, and can by itself fail a check.", "The slab, or the cell that it's set against, may not have kept the crystal's state of spins and orbitals, since the slab has under a quarter of that cell's gap. So its figures are unreliable, and none is given as a value.", "The remaining notes are on the crystal's structure and ground state.", "The magnetic order is undecided, since the lowest states are too close to rank with confidence. Its opposed Gd moments are equal, as in an antiferromagnet, and it counts as ferrimagnetic only because no symmetry relates their sites."], "on_the_method": {"known_error": "None applies, since it gives no value."}}, "run_times": {"this_property": ["The learned potential PET-OMat, first guess at the structure, which DFT may not use (16 atoms): 12 s on 4 vCPUs (AMD EPYC).", "The learned potential PET-OMat, screening and relaxations of candidate slabs, 6 runs (at most 96 atoms): from 81 s (1 face) to 8.1 min (16 faces) on 16 vCPUs, summing to 23 min.", "r²SCAN single point, 22 runs (spin-polarised): from 33 s (48 atoms, 8 k-points, cell with vacuum) to 18 min (80 atoms, 45 k-points, cell with vacuum) on 16 vCPUs (AMD EPYC), summing to 2.2 h.", "r²SCAN single point, 6 runs (16 atoms, spin-polarised): from 49 s (48 k-points) to 62 s (56 k-points) on 4 vCPUs (AMD EPYC), summing to 5.8 min.", "r²SCAN single point, 3 runs (27 k-points, spin-polarised, cell with vacuum): from 14 min (128 atoms) to 30 min (160 atoms) on 32 vCPUs (Intel Xeon), summing to 64 min.", "r²SCAN single point, 2 runs (48 atoms, spin-polarised, cell with vacuum): 4.0 min (16 k-points) and 17 min (81 k-points) on 16 vCPUs (AMD EPYC).", "r²SCAN relaxation in a fixed cell, 3 runs (spin-polarised, cell with vacuum): from 2.1 min (48 atoms, 6 k-points, 10 steps) to 10 min (80 atoms, 24 k-points, 5 steps) on 16 vCPUs (AMD EPYC), summing to 17 min.", "r²SCAN single point with band energies (80 atoms, 45 k-points, bands at 17 k-points, spin-polarised, cell with vacuum): 19 min on 16 vCPUs (AMD EPYC).", "r²SCAN single point with band energies, 2 runs (16 atoms, bands at 1 k-point, spin-polarised): 20 s (32 k-points) and 21 s (25 k-points) on 4 vCPUs (AMD EPYC).", "HSE06 single point with band energies (16 atoms, 25 k-points, bands at 1 k-point, spin-polarised): 46 s on 16 vCPUs (AMD EPYC).", "HSE06 single point (48 atoms, 8 k-points, spin-polarised, cell with vacuum): 11 min on 16 vCPUs (Intel Xeon).", "Together these used 95 vCPU-hours.", "These runs were for 9 cuts of its faces together."]}}